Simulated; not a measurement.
{"material": "Pbca HfO₂(010) on Cmcm Ta₃N₅(110)", "family": "junctions of semiconductors and insulators", "design": {"substrate": "Ta3N5", "film": "HfO2 Pbca", "fit": 1}, "method": "One abrupt interface between two stoichiometric slabs in vacuum, at 0 K, with the film strained to the substrate. Indices are on the axes of each space group's standard setting. Each crystal was relaxed beforehand in r²SCAN+rVV10 in VASP. The learned potential PET-MAD ranked its faces and endings, and with D3 chose the arrangement, and but for magnetic metals and some other magnets set the film's thinning and inner displacements and each slab's far face, which DFT holds as they are. r²SCAN+rVV10 in our DFT code (PAW, 480 eV, dipole correction) relaxed up to 6 Å on each side of the interface, and the same atoms of each slab alone, for up to three pairs of endings. The values are those of the pair with the highest work of separation less the cost of its two cuts, which is the potential's less what the bare slabs gain in DFT. Band edges are those of the unstrained bulk crystals in HSE06, plus any spin–orbit shift from r²SCAN in VASP, lined up by the atoms' potentials in each slab's middle, and followed to the interface along any field there.", "check_against_measurements": {"summary": "The valence offsets were compared with published measurements on 103 pairs, whatever face was measured, and the conduction offsets on 40, many of them derived from measured gaps. They were 0.91 and 0.93 eV off (root mean square). Half of the valence offsets were within 0.38 eV, but 19 missed by over 1 eV, and the worst by 3.9 eV. Sorted afterwards, those with a face that is said to be made neutral by a partly filled plane, or with a warning of a field, did no better than predicting no change, and those with a gap of over 6 eV were about 1.2 eV off. The work and the dipole are unchecked. About a fifth of the library was added after this comparison: most of its magnets, ordered alloys and semimetals, every crystal of over 24 atoms, and those with Pr, Nd or a noble gas.", "properties": {"valence offset": {"bar": "missed, with a mean error in a change of 0.92 eV, against a bar of 0.35 and 1.76 for predicting no change", "least_change_taken_as_resolved": "0.95 eV"}, "conduction offset": {"bar": "missed, with a mean error in a change of 0.70 eV, against a bar of 0.35 and 1.42 for predicting no change", "least_change_taken_as_resolved": "0.95 eV"}}}, "known_limit": "Our DFT code often warns that a k-mesh, which is shifted off Γ, lacks the crystal's symmetry. For 107 bulk crystals with that warning, the HSE06 gaps were within 0.1 eV of VASP's. Its effect on the slabs is untested.", "warnings": ["Nothing tests how far the two crystals would react in time, or whether this interface could be grown. Other faces, endings or oxygen contents can give very different values."], "substrate": {"formula": "Ta3N5", "space_group": "Cmcm", "lattice_lengths_A": [3.874, 10.24, 10.272], "face": "(110)", "cells_in_the_ending": 1, "outer_planes_before_relaxing": "N₃, Ta₃ at 0.6 Å, N₂ at 0.9 Å, N₂ at 1.3 Å", "on_the_relaxed_bare_face": "each element's outermost atom lies at a depth of 0.0 Å for N and 0.5 Å for Ta", "hse06_gap_eV": 2.24, "r2scan_rvv10_gap_without_spin_orbit_coupling_eV": 1.58, "spin_orbit_coupling_included": true, "bare_ionisation_energy_eV": 6.24, "bare_electron_affinity_eV": 4.01}, "film": {"formula": "HfO2", "space_group": "Pbca", "lattice_lengths_A": [5.037, 9.968, 5.214], "face": "(010)", "cells_in_the_ending": 1, "outer_planes_before_relaxing": "O₂, Hf₂ at 0.9 Å, O₂ at 1.8 Å, O₂ at 2.3 Å", "on_the_relaxed_bare_face": "each element's outermost atom lies at a depth of 0.0 Å for O and 1.0 Å for Hf", "note": "The lattice lengths are the unstrained crystal's, and the bare levels the strained film's.", "hse06_gap_eV": 6.01, "r2scan_rvv10_gap_without_spin_orbit_coupling_eV": 4.88, "spin_orbit_coupling_included": true, "bare_ionisation_energy_eV": 8.78, "bare_electron_affinity_eV": 2.77}, "fit": "2 cells of HfO₂(010) on 1 of Ta₃N₅(110), with [001] along [1-10], in 56.2 Å² and 208 atoms; the film is strained by +5.0% and +2.0% in the plane and −3.0% along its normal", "values": {"valence_offset_eV": -2.68, "conduction_offset_eV": 1.09, "work_of_separation_J_per_m2": 1.9, "shortest_distance_across_A": 2.05, "interface_dipole_eV": -0.14, "alignment": "straddling (type I), with the lower conduction edge in Ta₃N₅ and the higher valence edge in Ta₃N₅"}, "standard_errors": {}, "definitions": {"valence_offset_eV": "The film's valence edge less the substrate's.", "conduction_offset_eV": "The film's conduction edge less the substrate's.", "work_of_separation_J_per_m2": "The energy to part the interface into two relaxed slabs, with the film still strained.", "shortest_distance_across_A": "The shortest distance between an atom of the substrate and one of the film.", "interface_dipole_eV": "How far joining raises the film's levels against the substrate's, from where a common vacuum level puts them."}, "search": ["the learned potential PET-MAD, with D3's dispersion, relaxed 32 placings, and has a work of separation of 1.94 J/m² for this one", "Ta₃N₅ ends, before relaxing and in one cell of its face, in N₃, Ta₃ at 0.6 Å, N₂ at 0.9 Å, N₂ at 1.3 Å", "HfO₂ ends, before relaxing and in one cell of its face, in O₂, Hf₂ at 0.9 Å, O₂ at 1.8 Å, O₂ at 2.3 Å"], "other_endings": [], "bonding": "shortest distance across 2.05 Å (Hf–N, the film's atom first); contacts within 1.17 times their covalent radii and 0.7 Å of both atoms' shortest: Hf–N 3.6 per nm² at 2.05–2.16 Å, O–Ta 5.3 per nm² at 2.06–2.10 Å", "structure": {"cell_A": [[5.474, 0.0, 0.0], [0.0, 10.272, 0.0], [0.0, 0.0, 57.6]], "symbols": "N N N Ta Ta Ta N N N N Ta Ta Ta N N N N N N Ta Ta Ta N N N N Ta Ta Ta N N N N N N Ta Ta Ta N N N N Ta Ta Ta N N N N N N Ta Ta Ta N N N N Ta Ta Ta N N N N N N Ta Ta Ta N N N N Ta Ta Ta N N N N N N Ta Ta Ta N N N N Ta Ta Ta N N N N N N Ta Ta Ta N N N N Ta Ta Ta N N N O O Hf Hf O O O O Hf Hf O O O O Hf Hf O O O O Hf Hf O O O O Hf Hf O O O O Hf Hf O O O O Hf Hf O O O O Hf Hf O O O O Hf Hf O O O O Hf Hf O O O O Hf Hf O O O O Hf Hf O O O O Hf Hf O O O O Hf Hf O O O O Hf Hf O O O O Hf Hf O O", "substrate_atoms": 112, "positions_from_the_learned_potential_A": [[0.02, 9.51, 6.82], [0.02, 5.9, 6.82], [0.72, 2.57, 7.12], [0.86, 7.7, 7.35], [1.36, 4.5, 7.54], [1.37, 0.64, 7.54], [2.43, 9.01, 7.66], [2.42, 6.4, 7.66], [3.3, 1.21, 8.02], [3.3, 3.93, 8.01], [4.07, 5.76, 8.3], [4.07, 9.65, 8.3], [4.64, 2.57, 8.57], [5.16, 7.7, 8.84], [0.37, 0.75, 9.11], [0.37, 4.38, 9.1], [3.91, 9.51, 10.41], [3.91, 5.9, 10.41], [4.57, 2.57, 10.67], [4.96, 7.7, 10.87], [0.09, 4.53, 11.1], [0.09, 0.61, 11.1], [0.92, 9.05, 11.45], [0.92, 6.36, 11.45], [1.83, 1.22, 11.72], [1.83, 3.91, 11.72], [2.66, 5.75, 12.03], [2.66, 9.66, 12.03], [3.27, 2.57, 12.26], [3.65, 7.7, 12.41], [4.33, 0.76, 12.66], [4.33, 4.38, 12.66], [2.53, 9.52, 14.05], [2.53, 5.89, 14.05], [3.21, 2.57, 14.31], [3.6, 7.7, 14.46], [4.2, 4.52, 14.69], [4.2, 0.62, 14.69], [5.03, 9.05, 15.0], [5.03, 6.36, 15.0], [0.46, 1.22, 15.34], [0.46, 3.91, 15.34], [1.29, 5.75, 15.66], [1.29, 9.66, 15.66], [1.89, 2.57, 15.88], [2.28, 7.7, 16.03], [2.96, 0.76, 16.29], [2.96, 4.38, 16.29], [1.16, 9.52, 17.68], [1.16, 5.89, 17.68], [1.84, 2.57, 17.94], [2.23, 7.7, 18.08], [2.83, 4.52, 18.31], [2.83, 0.62, 18.31], [3.66, 9.05, 18.62], [3.66, 6.36, 18.62], [4.56, 1.22, 18.96], [4.56, 3.91, 18.96], [5.39, 5.75, 19.28], [5.39, 9.66, 19.28], [0.52, 2.57, 19.51], [0.91, 7.7, 19.65], [1.59, 0.76, 19.91], [1.59, 4.38, 19.91], [5.26, 9.52, 21.3], [5.26, 5.89, 21.3], [0.47, 2.57, 21.56], [0.86, 7.7, 21.7], [1.46, 4.52, 21.93], [1.46, 0.62, 21.93], [2.29, 9.05, 22.25], [2.29, 6.36, 22.25], [3.19, 1.22, 22.59], [3.19, 3.91, 22.59], [4.02, 5.75, 22.9], [4.02, 9.66, 22.9], [4.63, 2.57, 23.13], [5.01, 7.7, 23.28], [0.22, 0.76, 23.54], [0.22, 4.38, 23.54], [3.89, 9.52, 24.92], [3.89, 5.89, 24.92], [4.58, 2.57, 25.18], [4.96, 7.7, 25.33], [0.09, 4.52, 25.56], [0.09, 0.62, 25.56], [0.9, 9.05, 25.89], [0.92, 6.35, 25.85], [1.81, 1.24, 26.17], [1.82, 3.89, 26.17], [2.65, 5.71, 26.49], [2.65, 9.69, 26.51], [3.29, 2.58, 26.77], [3.59, 7.72, 26.85], [4.3, 0.78, 27.18], [4.33, 4.33, 27.16], [2.51, 9.63, 28.51], [2.55, 5.78, 28.46], [3.15, 2.6, 28.9], [3.59, 7.71, 28.88], [4.13, 4.56, 29.3], [4.12, 0.61, 29.25], [4.9, 9.08, 29.69], [5.03, 6.39, 29.32], [0.47, 1.23, 29.53], [0.41, 3.94, 29.88], [1.32, 5.85, 30.01], [1.3, 9.59, 30.11], [1.72, 2.5, 30.28], [2.08, 7.69, 30.1], [2.77, 0.67, 30.95], [3.0, 4.76, 30.92], [4.31, 3.48, 50.78], [3.48, 0.91, 50.78], [2.93, 2.53, 49.76], [4.87, 10.23, 49.76], [1.01, 1.26, 49.03], [1.31, 8.96, 49.03], [3.91, 1.35, 48.36], [3.88, 3.92, 48.36], [2.26, 0.03, 47.61], [0.06, 2.6, 47.61], [0.49, 9.68, 46.69], [1.83, 1.97, 46.69], [4.6, 2.0, 45.87], [3.2, 9.7, 45.87], [2.74, 2.62, 44.96], [5.05, 0.05, 44.96], [1.07, 3.86, 44.11], [1.24, 1.29, 44.11], [3.98, 9.01, 43.62], [3.81, 1.3, 43.62], [2.31, 10.25, 42.76], [0.01, 2.55, 42.76], [0.47, 0.61, 41.85], [1.84, 3.17, 41.85], [4.58, 3.17, 41.04], [3.2, 0.6, 41.04], [2.75, 2.55, 40.13], [5.05, 10.25, 40.13], [1.07, 1.31, 39.27], [1.24, 9.01, 39.27], [3.98, 1.29, 38.79], [3.81, 3.86, 38.79], [2.31, 0.05, 37.93], [0.01, 2.61, 37.93], [0.46, 9.7, 37.0], [1.86, 2.01, 37.04], [4.59, 2.01, 36.18], [3.22, 9.65, 36.2], [2.74, 2.66, 35.34], [4.99, 10.27, 35.29], [1.15, 3.93, 34.45], [1.17, 1.33, 34.57], [4.0, 8.98, 33.84], [3.7, 1.31, 33.97], [2.14, 0.17, 32.98], [0.01, 2.48, 33.33], [0.35, 0.86, 32.26], [1.64, 3.07, 32.24], [4.31, 8.62, 50.78], [3.48, 6.05, 50.78], [2.93, 7.66, 49.76], [4.87, 5.09, 49.76], [1.01, 6.39, 49.03], [1.31, 3.83, 49.03], [3.91, 6.48, 48.36], [3.88, 9.05, 48.36], [2.26, 5.17, 47.61], [0.06, 7.74, 47.61], [0.49, 4.54, 46.69], [1.83, 7.11, 46.69], [4.6, 7.13, 45.87], [3.2, 4.57, 45.87], [2.74, 7.75, 44.96], [5.05, 5.18, 44.96], [1.07, 9.0, 44.11], [1.24, 6.43, 44.11], [3.98, 3.87, 43.62], [3.81, 6.44, 43.62], [2.31, 5.12, 42.76], [0.01, 7.68, 42.76], [0.47, 5.74, 41.85], [1.84, 8.31, 41.85], [4.58, 8.31, 41.04], [3.2, 5.74, 41.04], [2.75, 7.69, 40.13], [5.05, 5.12, 40.13], [1.07, 6.44, 39.27], [1.24, 3.88, 39.27], [3.98, 6.43, 38.79], [3.81, 8.99, 38.79], [2.31, 5.19, 37.93], [0.01, 7.75, 37.93], [0.48, 4.56, 36.99], [1.84, 7.12, 36.98], [4.58, 7.13, 36.15], [3.24, 4.57, 36.2], [2.75, 7.75, 35.25], [5.06, 5.2, 35.29], [1.14, 9.03, 34.46], [1.19, 6.48, 34.43], [4.01, 3.87, 33.88], [3.8, 6.42, 33.77], [2.37, 5.0, 32.9], [0.09, 7.68, 33.19], [0.8, 6.05, 32.02], [1.26, 8.82, 32.03]], "relaxed_positions_A": [[0.02, 9.51, 6.82], [0.02, 5.9, 6.82], [0.72, 2.57, 7.12], [0.86, 7.7, 7.35], [1.36, 4.5, 7.54], [1.37, 0.64, 7.54], [2.43, 9.01, 7.66], [2.42, 6.4, 7.66], [3.3, 1.21, 8.02], [3.3, 3.93, 8.01], [4.07, 5.76, 8.3], [4.07, 9.65, 8.3], [4.64, 2.57, 8.57], [5.16, 7.7, 8.84], [0.37, 0.75, 9.11], [0.37, 4.38, 9.1], [3.91, 9.51, 10.41], [3.91, 5.9, 10.41], [4.57, 2.57, 10.67], [4.96, 7.7, 10.87], [0.09, 4.53, 11.1], [0.09, 0.61, 11.1], [0.92, 9.05, 11.45], [0.92, 6.36, 11.45], [1.83, 1.22, 11.72], [1.83, 3.91, 11.72], [2.66, 5.75, 12.03], [2.66, 9.66, 12.03], [3.27, 2.57, 12.26], [3.65, 7.7, 12.41], [4.33, 0.76, 12.66], [4.33, 4.38, 12.66], [2.53, 9.52, 14.05], [2.53, 5.89, 14.05], [3.21, 2.57, 14.31], [3.6, 7.7, 14.46], [4.2, 4.52, 14.69], [4.2, 0.62, 14.69], [5.03, 9.05, 15.0], [5.03, 6.36, 15.0], [0.46, 1.22, 15.34], [0.46, 3.91, 15.34], [1.29, 5.75, 15.66], [1.29, 9.66, 15.66], [1.89, 2.57, 15.88], [2.28, 7.7, 16.03], [2.96, 0.76, 16.29], [2.96, 4.38, 16.29], [1.16, 9.52, 17.68], [1.16, 5.89, 17.68], [1.84, 2.57, 17.94], [2.23, 7.7, 18.08], [2.83, 4.52, 18.31], [2.83, 0.62, 18.31], [3.66, 9.05, 18.62], [3.66, 6.36, 18.62], [4.56, 1.22, 18.96], [4.56, 3.91, 18.96], [5.39, 5.75, 19.28], [5.39, 9.66, 19.28], [0.52, 2.57, 19.51], [0.91, 7.7, 19.65], [1.59, 0.76, 19.91], [1.59, 4.38, 19.91], [5.26, 9.52, 21.3], [5.26, 5.89, 21.3], [0.47, 2.57, 21.56], [0.86, 7.7, 21.7], [1.46, 4.52, 21.93], [1.46, 0.62, 21.93], [2.29, 9.05, 22.25], [2.29, 6.36, 22.25], [3.19, 1.22, 22.59], [3.19, 3.91, 22.59], [4.02, 5.75, 22.9], [4.02, 9.66, 22.9], [4.63, 2.57, 23.13], [5.01, 7.7, 23.28], [0.22, 0.76, 23.54], [0.22, 4.38, 23.54], [3.89, 9.52, 24.92], [3.89, 5.89, 24.92], [4.58, 2.57, 25.18], [4.96, 7.7, 25.33], [0.09, 4.52, 25.56], [0.09, 0.62, 25.56], [0.91, 9.05, 25.89], [0.91, 6.35, 25.87], [1.82, 1.24, 26.17], [1.83, 3.89, 26.17], [2.65, 5.72, 26.49], [2.64, 9.69, 26.5], [3.29, 2.58, 26.76], [3.6, 7.72, 26.85], [4.32, 0.78, 27.19], [4.34, 4.33, 27.17], [2.52, 9.61, 28.52], [2.55, 5.79, 28.47], [3.17, 2.59, 28.9], [3.61, 7.71, 28.87], [4.18, 4.55, 29.28], [4.16, 0.62, 29.23], [4.93, 9.09, 29.67], [5.05, 6.38, 29.35], [0.49, 1.24, 29.57], [0.43, 3.94, 29.92], [1.34, 5.88, 30.02], [1.33, 9.57, 30.11], [1.77, 2.5, 30.3], [2.17, 7.69, 30.17], [2.77, 0.68, 30.97], [3.02, 4.73, 30.93], [4.31, 3.51, 50.79], [3.47, 0.94, 50.79], [2.92, 2.55, 49.77], [4.86, 10.26, 49.77], [1.01, 1.28, 49.03], [1.3, 8.99, 49.03], [3.91, 1.37, 48.37], [3.87, 3.94, 48.37], [2.25, 0.06, 47.61], [0.05, 2.63, 47.61], [0.48, 9.7, 46.7], [1.82, 2.0, 46.69], [4.59, 2.02, 45.88], [3.19, 9.73, 45.88], [2.74, 2.64, 44.97], [5.04, 0.07, 44.97], [1.07, 3.89, 44.11], [1.23, 1.32, 44.11], [3.97, 9.03, 43.62], [3.8, 1.33, 43.63], [2.3, 10.28, 42.77], [0.0, 2.57, 42.77], [0.46, 0.63, 41.85], [1.84, 3.2, 41.85], [4.57, 3.2, 41.05], [3.2, 0.63, 41.05], [2.74, 2.58, 40.13], [5.04, 10.28, 40.13], [1.07, 1.33, 39.27], [1.23, 9.04, 39.28], [3.97, 1.32, 38.79], [3.8, 3.88, 38.79], [2.3, 0.08, 37.93], [-0.0, 2.64, 37.93], [0.45, 9.73, 37.02], [1.87, 2.04, 37.06], [4.58, 2.05, 36.2], [3.21, 9.69, 36.22], [2.73, 2.69, 35.35], [4.99, 10.29, 35.29], [1.14, 3.96, 34.47], [1.17, 1.36, 34.61], [4.01, 8.99, 33.88], [3.69, 1.33, 34.01], [2.13, 0.21, 32.98], [0.01, 2.51, 33.36], [0.32, 0.86, 32.33], [1.67, 3.04, 32.28], [4.31, 8.64, 50.79], [3.47, 6.07, 50.79], [2.92, 7.69, 49.77], [4.86, 5.12, 49.77], [1.01, 6.42, 49.03], [1.3, 3.85, 49.03], [3.91, 6.51, 48.37], [3.87, 9.08, 48.37], [2.25, 5.19, 47.61], [0.05, 7.76, 47.61], [0.48, 4.57, 46.7], [1.82, 7.13, 46.69], [4.59, 7.16, 45.88], [3.19, 4.59, 45.88], [2.74, 7.78, 44.97], [5.04, 5.21, 44.97], [1.07, 9.02, 44.11], [1.23, 6.45, 44.11], [3.97, 3.9, 43.62], [3.8, 6.47, 43.63], [2.3, 5.14, 42.77], [0.0, 7.71, 42.77], [0.46, 5.77, 41.85], [1.84, 8.33, 41.85], [4.57, 8.33, 41.05], [3.2, 5.77, 41.05], [2.74, 7.71, 40.13], [5.04, 5.14, 40.13], [1.07, 6.47, 39.27], [1.23, 3.9, 39.28], [3.97, 6.45, 38.79], [3.8, 9.02, 38.79], [2.3, 5.21, 37.93], [-0.0, 7.78, 37.93], [0.47, 4.59, 37.01], [1.84, 7.16, 37.01], [4.57, 7.16, 36.18], [3.24, 4.61, 36.22], [2.74, 7.77, 35.25], [5.06, 5.23, 35.29], [1.14, 9.05, 34.48], [1.18, 6.51, 34.48], [4.0, 3.89, 33.92], [3.8, 6.43, 33.8], [2.4, 4.99, 32.87], [0.1, 7.7, 33.2], [0.83, 6.06, 32.05], [1.26, 8.85, 32.05]], "largest_force_eV_per_A": 0.067}, "notes_on_the_results": {"warnings": ["In the slab of HfO₂, the elements' potentials have shifted from the bulk's by amounts that differ by 0.33 eV, and their mean places its edges."]}, "run_times": ["structure search with the learned potential PET-MAD and D3 (208 atoms): 482 s on 16 vCPUs (AMD EPYC).", "r²SCAN+rVV10 potentials and edges of a bulk crystal in our DFT code, 2 runs (16 to 24 atoms): 6 to 12 s each on 16 vCPUs (AMD EPYC, Intel Xeon).", "HSE06 band edges of a bulk crystal in our DFT code (16 atoms): 13 s on 16 vCPUs (AMD EPYC).", "HSE06 band edges of a bulk crystal in our DFT code (24 atoms): 25 s on 60 vCPUs (AMD EPYC).", "r²SCAN+rVV10 relaxation of a slab in our DFT code, 3 runs (96 to 208 atoms): 107 to 859 s each on 16 vCPUs (AMD EPYC).", "r²SCAN+rVV10 single point of a slab in our DFT code, 3 runs (96 to 208 atoms): 57 to 246 s each on 16 vCPUs (AMD EPYC, Intel Xeon)."]}